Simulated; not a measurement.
{"formula": "Ag3Te2", "space_group": "P4mm", "property": "Bader charges", "method": {"name": "r²SCAN+rVV10, with Bader's analysis of the density", "program": "our DFT code", "known_error": "In our tests on over 100 crystals, our DFT code's and VASP's mean charges of an element differed by 0.01 e in the median, and by about 0.3 e at most, in perchlorates, where our DFT code's match a calculation with all the electrons."}, "notes": ["Sites are numbered by element in the order of the structure's list, and are given only where an element's atoms differ by 0.05 e or more.", "A Bader charge is not an oxidation state: in a salt it's usually smaller, and in an alloy it also counts how the atoms share the space.", "Our own script averages the atoms' charges, and gives any maximum of the density on a bond between two like atoms of a non-metal or metalloid to those atoms.", "Electrons between the atoms, as in an electride, count as an atom's unless the density has a maximum there.", "The values leave out spin–orbit coupling."], "structure": {"cell": {"a": 4.293, "c": 6.618}, "sites": [["Ag", "1a", 0, 0, 0], ["Ag", "2c", 0.5, 0, 0.3033], ["Te", "1a", 0, 0, 0.5741], ["Te", "1b", 0.5, 0.5, -0.0081]], "relaxed_in": "r²SCAN+rVV10", "starting_structure": "a guess, made by putting other elements into another crystal's structure, and relaxing or resizing it with learned potentials"}, "values": {"mean_charges_e": {"Ag": 0.15, "Te": -0.22}, "charges_of_unlike_sites_e": {"Ag1": 0.19, "Ag2": 0.13}, "mean_basin_volumes_Å3": {"Ag": 18.8, "Te": 32.7}}, "ground_state": {"method": "r²SCAN+rVV10", "program": "our DFT code", "energy_above_hull_meV_per_atom": 40, "magnetic_order": "none"}, "run_times": {"this_property": ["Our DFT code, r²SCAN+rVV10 single point with Bader charges (5 atoms, 720 k-points): 33 s on 4 vCPUs (Intel Xeon)."]}}